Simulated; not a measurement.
{"formula": "Sr7Al4Ge9", "space_group": "Fmm2", "property": "plasma frequency and Fermi velocity", "method": {"name": "r²SCAN", "program": "The DFT code and BoltzTraP2 26.3.1", "known_error": "In our tests on 28 metals, its plasma frequencies missed the measured ones by 13% in the median and were mostly too high, most of all in the magnets Fe and FeSn, at 1.7 and 2.6 times the measured."}, "notes": ["BoltzTraP2 interpolated the bands from 188 irreducible k-points. The sums over the Fermi surface are at 300 K, without spin–orbit coupling. The plasma frequency is Drude's, unscreened. All electrons are taken to have one mean free path λ, which isn't calculated. Correlations that make electrons heavier are left out."], "structure": {"cell": {"a": 9.799, "b": 25.198, "c": 8.459}, "sites": [["Sr", "4a", 0, 0, 0], ["Sr", "8b", 0.25, 0.25, 0.0762], ["Sr", "16e", 0.2212, 0.1029, 0.3329], ["Al", "8c", 0, 0.0608, 0.6327], ["Al", "8c", 0, 0.1994, 0.8331], ["Ge", "4a", 0, 0, 0.385], ["Ge", "8c", 0, 0.14, 0.062], ["Ge", "8c", 0, 0.1561, 0.5788], ["Ge", "8c", 0, 0.2029, 0.3139], ["Ge", "8d", 0.2013, 0, 0.6103]], "relaxed_in": "r²SCAN", "starting_structure": "a guess, made by putting other elements into another crystal's structure, and relaxing or resizing it with learned potentials"}, "values": {"plasma_frequency_eV": 1.84, "rms_fermi_velocity_1e5_m_per_s": 3.03, "resistivity_times_mean_free_path_1e-16_ohm_m2": 48.1, "lowest_plasma_frequency_eV": 1.05, "highest_plasma_frequency_eV": 2.48, "resistivity_times_mean_free_path_along_best_axis_1e-16_ohm_m2": 29.9, "resistivity_times_mean_free_path_along_worst_axis_1e-16_ohm_m2": 125}, "ground_state": {"method": "r²SCAN", "program": "dft", "energy_above_hull_meV_per_atom": 38, "magnetic_order": "none"}, "notes_on_the_results": {"notes": ["The plasma frequency is 2.48 eV along c, 1.70 along b and 1.05 along a, with a root mean square of 1.84. On their own k-mesh, these sums have 0.37 states per eV and atom at the Fermi level.", "The resistivity times λ is 29.9 × 10⁻¹⁶ Ω m² along c, 47.9 along b and 125 along a, with a harmonic mean of 48.1."]}, "run_times": {"this_property": ["r²SCAN single point with band energies, 5 runs (20 atoms, 96 k-points): from 22 s (bands at 30 k-points) to 89 s (bands at 320 k-points) on 16 vCPUs, summing to 5.5 min.", "BoltzTraP2, band interpolation and Boltzmann transport, 3 runs (20 atoms): from 3 s (4 bands, 30 irreducible k-points) to 4 s (5 bands, 188 irreducible k-points) on 4 vCPUs (AMD EPYC), summing to 10 s.", "Together these used 88 vCPU-minutes."]}}